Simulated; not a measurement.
{"formula": "SrSnV2O8", "space_group": "C2/c", "property": "infrared spectrum", "method": {"name": "r²SCAN, from the harmonic vibrations at Γ and the Born charges", "program": "dft", "known_error": "In our tests of r²SCAN on 200 measured infrared and Raman lines of 41 crystals, half of the frequencies were within 1.6% and nine in ten within 7%, soft ones worst, but no intensity was compared with a measurement."}, "notes": ["By symmetry, the optical modes are 16Ag + 17Bg, seen in Raman spectra alone; and 18Au + 18Bu, seen in infrared spectra alone.", "Only a few kinds of bond are examined in naming a mode's motion, so it may also stretch others.", "The lines are at their harmonic, transverse frequencies. Stability away from Γ wasn't calculated. Intensities are areas, averaged over directions and for a mole of the formula as it's written. A relative one has the largest as 100, and is null where symmetry forbids the line. Brackets give the direction of the field that is absorbed. Only the main shares of the kinetic energy are given.", "The values leave out spin–orbit coupling.", "The remaining notes are on the crystal's structure and ground state.", "In our tests on thirteen oxides of pentavalent V, the gap in r²SCAN was from 13% narrower than the measured one to 30% wider, and more often wider."], "values": {"infrared_active_lines": 36, "strongest_line_cm-1": 732, "its_intensity_km_per_mol": 3107, "total_intensity_km_per_mol": 9807, "highest_polar_longitudinal_frequency_cm-1": 1000, "lines": [{"frequency_cm-1": 61, "symmetry": "Ag", "relative_intensity": null, "raman_active": true, "kinetic_energy": "Sr 68%, O 25%"}, {"frequency_cm-1": 75, "symmetry": "Bg", "relative_intensity": null, "raman_active": true, "kinetic_energy": "O 45%, Sr 37%, V 18%"}, {"frequency_cm-1": 78, "symmetry": "Bu (⊥ b)", "relative_intensity": 0, "raman_active": false, "kinetic_energy": "Sn 51%, O 27%, V 18%"}, {"frequency_cm-1": 83, "symmetry": "Bu (⊥ b)", "relative_intensity": 1, "raman_active": false, "kinetic_energy": "Sr 70%, Sn 17%"}, {"frequency_cm-1": 99, "symmetry": "Au (∥ b)", "relative_intensity": 1, "raman_active": false, "kinetic_energy": "Sr 67%, O 18%"}, {"frequency_cm-1": 102, "symmetry": "Bg", "relative_intensity": null, "raman_active": true, "kinetic_energy": "Sr 55%, O 30%, V 15%"}, {"frequency_cm-1": 111, "symmetry": "Au (∥ b)", "relative_intensity": 0, "raman_active": false, "kinetic_energy": "O 50%, Sn 38%"}, {"frequency_cm-1": 124, "symmetry": "Ag", "relative_intensity": null, "raman_active": true, "kinetic_energy": "O 65%, V 35%", "motion": "shifts VO₄ groups"}, {"frequency_cm-1": 132, "symmetry": "Bg", "relative_intensity": null, "raman_active": true, "kinetic_energy": "O 70%, Sr 20%", "motion": "turns VO₄ groups"}, {"frequency_cm-1": 136, "symmetry": "Au (∥ b)", "relative_intensity": 0, "raman_active": false, "kinetic_energy": "O 47%, V 38%", "motion": "shifts VO₄ groups"}, {"frequency_cm-1": 140, "symmetry": "Bu (⊥ b)", "relative_intensity": 4, "raman_active": false, "kinetic_energy": "O 58%, Sr 26%"}, {"frequency_cm-1": 142, "symmetry": "Au (∥ b)", "relative_intensity": 0, "raman_active": false, "kinetic_energy": "Sn 44%, O 42%"}, {"frequency_cm-1": 150, "symmetry": "Bg", "relative_intensity": null, "raman_active": true, "kinetic_energy": "Sr 70%, O 21%"}, {"frequency_cm-1": 158, "symmetry": "Ag", "relative_intensity": null, "raman_active": true, "kinetic_energy": "O 58%, V 21%, Sr 21%"}, {"frequency_cm-1": 160, "symmetry": "Au (∥ b)", "relative_intensity": 0, "raman_active": false, "kinetic_energy": "O 51%, Sn 44%"}, {"frequency_cm-1": 165, "symmetry": "Bu (⊥ b)", "relative_intensity": 0, "raman_active": false, "kinetic_energy": "O 81%", "motion": "turns VO₄ groups"}, {"frequency_cm-1": 165, "symmetry": "Ag", "relative_intensity": null, "raman_active": true, "kinetic_energy": "O 63%, V 28%", "motion": "shifts VO₄ groups"}, {"frequency_cm-1": 181, "symmetry": "Bg", "relative_intensity": null, "raman_active": true, "kinetic_energy": "O 52%, V 33%", "motion": "shifts VO₄ groups"}, {"frequency_cm-1": 193, "symmetry": "Bu (⊥ b)", "relative_intensity": 2, "raman_active": false, "kinetic_energy": "Sr 50%, O 29%, Sn 20%"}, {"frequency_cm-1": 203, "symmetry": "Bg", "relative_intensity": null, "raman_active": true, "kinetic_energy": "O 62%, V 38%", "motion": "shifts VO₄ groups"}, {"frequency_cm-1": 206, "symmetry": "Au (∥ b)", "relative_intensity": 6, "raman_active": false, "kinetic_energy": "O 91%", "motion": "turns VO₄ groups"}, {"frequency_cm-1": 207, "symmetry": "Ag", "relative_intensity": null, "raman_active": true, "kinetic_energy": "O 73%, V 27%", "motion": "shifts VO₄ groups"}, {"frequency_cm-1": 219, "symmetry": "Au (∥ b)", "relative_intensity": 0, "raman_active": false, "kinetic_energy": "O 40%, Sn 34%, V 26%"}, {"frequency_cm-1": 220, "symmetry": "Bu (⊥ b)", "relative_intensity": 1, "raman_active": false, "kinetic_energy": "O 67%, V 20%"}, {"frequency_cm-1": 225, "symmetry": "Bu (⊥ b)", "relative_intensity": 9, "raman_active": false, "kinetic_energy": "Sn 45%, O 33%, V 20%"}, {"frequency_cm-1": 240, "symmetry": "Ag", "relative_intensity": null, "raman_active": true, "kinetic_energy": "O 94%", "motion": "turns VO₄ groups"}, {"frequency_cm-1": 253, "symmetry": "Bg", "relative_intensity": null, "raman_active": true, "kinetic_energy": "O 91%", "motion": "turns VO₄ groups"}, {"frequency_cm-1": 253, "symmetry": "Au (∥ b)", "relative_intensity": 15, "raman_active": false, "kinetic_energy": "O 59%, Sn 31%"}, {"frequency_cm-1": 259, "symmetry": "Bu (⊥ b)", "relative_intensity": 0, "raman_active": false, "kinetic_energy": "O 75%, Sn 23%"}, {"frequency_cm-1": 269, "symmetry": "Bg", "relative_intensity": null, "raman_active": true, "kinetic_energy": "O 82%, V 16%"}, {"frequency_cm-1": 310, "symmetry": "Ag", "relative_intensity": null, "raman_active": true, "kinetic_energy": "O 87%", "motion": "bends VO₄ groups"}, {"frequency_cm-1": 311, "symmetry": "Au (∥ b)", "relative_intensity": 0, "raman_active": false, "kinetic_energy": "O 70%, V 18%"}, {"frequency_cm-1": 319, "symmetry": "Ag", "relative_intensity": null, "raman_active": true, "kinetic_energy": "O 73%, V 27%"}, {"frequency_cm-1": 324, "symmetry": "Bu (⊥ b)", "relative_intensity": 1, "raman_active": false, "kinetic_energy": "O 77%", "motion": "bends VO₄ groups"}, {"frequency_cm-1": 329, "symmetry": "Au (∥ b)", "relative_intensity": 0, "raman_active": false, "kinetic_energy": "O 86%", "motion": "bends VO₄ groups"}, {"frequency_cm-1": 335, "symmetry": "Bu (⊥ b)", "relative_intensity": 3, "raman_active": false, "kinetic_energy": "O 63%, V 20%, Sn 16%", "motion": "bends VO₄ groups"}, {"frequency_cm-1": 350, "symmetry": "Bg", "relative_intensity": null, "raman_active": true, "kinetic_energy": "O 90%", "motion": "bends VO₄ groups"}, {"frequency_cm-1": 358, "symmetry": "Bu (⊥ b)", "relative_intensity": 1, "raman_active": false, "kinetic_energy": "O 82%, V 16%", "motion": "bends VO₄ groups"}, {"frequency_cm-1": 368, "symmetry": "Ag", "relative_intensity": null, "raman_active": true, "kinetic_energy": "O 87%", "motion": "bends VO₄ groups"}, {"frequency_cm-1": 368, "symmetry": "Au (∥ b)", "relative_intensity": 1, "raman_active": false, "kinetic_energy": "O 84%, V 15%", "motion": "bends VO₄ groups"}, {"frequency_cm-1": 385, "symmetry": "Bg", "relative_intensity": null, "raman_active": true, "kinetic_energy": "O 90%", "motion": "bends VO₄ groups"}, {"frequency_cm-1": 391, "symmetry": "Ag", "relative_intensity": null, "raman_active": true, "kinetic_energy": "O 91%", "motion": "bends VO₄ groups"}, {"frequency_cm-1": 404, "symmetry": "Bg", "relative_intensity": null, "raman_active": true, "kinetic_energy": "O 92%", "motion": "bends VO₄ groups"}, {"frequency_cm-1": 405, "symmetry": "Bu (⊥ b)", "relative_intensity": 9, "raman_active": false, "kinetic_energy": "O 81%", "motion": "bends VO₄ groups"}, {"frequency_cm-1": 422, "symmetry": "Au (∥ b)", "relative_intensity": 0, "raman_active": false, "kinetic_energy": "O 78%, Sn 18%"}, {"frequency_cm-1": 428, "symmetry": "Bg", "relative_intensity": null, "raman_active": true, "kinetic_energy": "O 85%", "motion": "bends VO₄ groups"}, {"frequency_cm-1": 434, "symmetry": "Ag", "relative_intensity": null, "raman_active": true, "kinetic_energy": "O 86%", "motion": "bends VO₄ groups"}, {"frequency_cm-1": 462, "symmetry": "Ag", "relative_intensity": null, "raman_active": true, "kinetic_energy": "O 96%", "motion": "bends VO₄ groups"}, {"frequency_cm-1": 469, "symmetry": "Au (∥ b)", "relative_intensity": 0, "raman_active": false, "kinetic_energy": "O 72%, V 17%", "motion": "bends VO₄ groups"}, {"frequency_cm-1": 470, "symmetry": "Bu (⊥ b)", "relative_intensity": 2, "raman_active": false, "kinetic_energy": "O 73%, V 17%", "motion": "bends VO₄ groups"}, {"frequency_cm-1": 485, "symmetry": "Bg", "relative_intensity": null, "raman_active": true, "kinetic_energy": "O 79%, V 21%", "motion": "bends VO₄ groups"}, {"frequency_cm-1": 493, "symmetry": "Bu (⊥ b)", "relative_intensity": 6, "raman_active": false, "kinetic_energy": "O 79%", "motion": "bends VO₄ groups"}, {"frequency_cm-1": 502, "symmetry": "Au (∥ b)", "relative_intensity": 0, "raman_active": false, "kinetic_energy": "O 78%", "motion": "bends VO₄ groups"}, {"frequency_cm-1": 702, "symmetry": "Bg", "relative_intensity": null, "raman_active": true, "kinetic_energy": "O 65%, V 35%", "motion": "stretches V–O antisymmetrically"}, {"frequency_cm-1": 712, "symmetry": "Ag", "relative_intensity": null, "raman_active": true, "kinetic_energy": "O 64%, V 35%", "motion": "stretches V–O antisymmetrically"}, {"frequency_cm-1": 732, "symmetry": "Au (∥ b)", "relative_intensity": 100, "raman_active": false, "kinetic_energy": "O 68%, V 32%", "motion": "stretches V–O antisymmetrically"}, {"frequency_cm-1": 743, "symmetry": "Bu (⊥ b)", "relative_intensity": 2, "raman_active": false, "kinetic_energy": "O 67%, V 32%", "motion": "stretches V–O antisymmetrically"}, {"frequency_cm-1": 771, "symmetry": "Ag", "relative_intensity": null, "raman_active": true, "kinetic_energy": "O 73%, V 27%", "motion": "stretches V–O antisymmetrically"}, {"frequency_cm-1": 793, "symmetry": "Bu (⊥ b)", "relative_intensity": 52, "raman_active": false, "kinetic_energy": "O 80%, V 20%", "motion": "stretches V–O antisymmetrically"}, {"frequency_cm-1": 830, "symmetry": "Au (∥ b)", "relative_intensity": 0, "raman_active": false, "kinetic_energy": "O 82%, V 18%", "motion": "stretches V–O"}, {"frequency_cm-1": 852, "symmetry": "Bg", "relative_intensity": null, "raman_active": true, "kinetic_energy": "O 92%", "motion": "stretches V–O"}, {"frequency_cm-1": 886, "symmetry": "Bu (⊥ b)", "relative_intensity": 69, "raman_active": false, "kinetic_energy": "O 69%, V 31%", "motion": "stretches V–O antisymmetrically"}, {"frequency_cm-1": 904, "symmetry": "Au (∥ b)", "relative_intensity": 0, "raman_active": false, "kinetic_energy": "O 69%, V 31%", "motion": "stretches V–O antisymmetrically"}, {"frequency_cm-1": 928, "symmetry": "Ag", "relative_intensity": null, "raman_active": true, "kinetic_energy": "O 95%", "motion": "stretches V–O"}, {"frequency_cm-1": 933, "symmetry": "Bg", "relative_intensity": null, "raman_active": true, "kinetic_energy": "O 71%, V 28%", "motion": "stretches V–O antisymmetrically"}, {"frequency_cm-1": 935, "symmetry": "Au (∥ b)", "relative_intensity": 2, "raman_active": false, "kinetic_energy": "O 87%", "motion": "stretches V–O"}, {"frequency_cm-1": 941, "symmetry": "Bu (⊥ b)", "relative_intensity": 22, "raman_active": false, "kinetic_energy": "O 90%", "motion": "stretches V–O"}, {"frequency_cm-1": 968, "symmetry": "Ag", "relative_intensity": null, "raman_active": true, "kinetic_energy": "O 70%, V 30%", "motion": "stretches V–O antisymmetrically"}, {"frequency_cm-1": 981, "symmetry": "Bg", "relative_intensity": null, "raman_active": true, "kinetic_energy": "O 82%, V 18%", "motion": "stretches V–O"}]}, "structure": {"cell": {"a": 16.718, "b": 5.669, "c": 8.583, "beta": 118.91}, "sites": [["Sr", "4e", 0, 0.6724, 0.25], ["Sn", "4c", 0.25, 0.25, 0], ["V", "8f", 0.1404, 0.2327, 0.2611], ["O", "8f", 0.0396, 0.2804, 0.087], ["O", "8f", 0.1375, 0.0408, 0.8557], ["O", "8f", 0.1589, 0.4722, 0.4033], ["O", "8f", 0.2254, 0.2254, 0.2083]], "relaxed_in": "r²SCAN", "starting_structure": "a guess, made by putting other elements into another crystal's structure, and relaxing or resizing it with learned potentials"}, "ground_state": {"method": "r²SCAN", "program": "dft", "energy_above_hull_meV_per_atom": 0, "magnetic_order": "none"}, "notes_on_the_results": {"notes": ["The Born charges, as means over directions and each element's atoms, are 2.67 for Sr, 4.91 for Sn, 3.64 for V and −1.86 for O. A line's dipole needn't follow from the mean Born charges, since their principal values run from −3.92 to −0.72 for O."]}, "run_times": {"this_property": ["r²SCAN DFPT Γ-point phonons, permittivity and Born charges with their ground state (24 atoms, 24 k-points, further k-points of its own for the field's response): 54 s on 16 vCPUs (Intel Xeon)."]}}